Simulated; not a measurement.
{"reaction": "Ni(CH2CHCH2)Cp + PH3 → Ni(PH2)Cp + CH3CHCH2", "what": "Protolysis in the gas: the PH2 of PH3 takes the place of CH2CHCH2 on Ni, and that leaves with its H.", "abbreviations": {"Cp": "cyclopentadienyl, C5H5", "CH2CHCH2": "allyl"}, "about": "One reaction of two uncharged molecules in the gas. The first is a precursor for atomic layer or chemical vapour deposition, a fragment of one or the product of its earlier exchanges, and the other a co-reactant, etchant, by-product or radical that it may meet. Such reactions run where doses overlap, and are only analogues of those on a surface. The reaction was listed by rule, so the same pair may react faster in another way, and its molecules may never have been made. Each is taken as a monomer, though some, such as BH3 and many of Al's, dimerise. Formulas show which atoms are joined, and no multiple bonds.", "method": {"program": "PySCF 2.15.1, in Gaussian basis sets with density fitting. Elements beyond Kr have scalar-relativistic core potentials, and lighter ones no relativity.", "search": "The learned potential OrbMol-v2 searched each molecule's shapes, conformers and spins. It sought the path from random guesses with the bonds half made, and by drawing the free molecules together, and followed each saddle down on both sides. Isomers of one complex are taken to interconvert freely.", "structures": "The lowest few forms of each molecule and the lowest path's saddles were relaxed in ωB97X-D3(BJ), in def2-TZVP with def2-SVP on C and H. So were that path's intermediates, and the reactants' complex and the deepest one where the potential binds them by over 34 kJ/mol, in one whole spin. That functional also gave the harmonic vibrations (by finite differences), the dipoles, the Mayer bond orders and the Hirshfeld charges, whose free atoms are spherical, spin-restricted Hartree–Fock ones.", "energies": "Single points on those structures in def2-TZVPD, with no counterpoise correction. ωB97M-V is the main method, and each molecule has the spin that is lowest in it. Open shells are unrestricted, and so is a singlet saddle, pair's complex or molecule with a partly filled d shell, where ωB97X-D3(BJ) finds that lower. Those states were tested for stability only in that functional, from which the others start. The d⁰ molecules of Cr, Ru and Os were tested too, unless a doubt says otherwise, but are taken as open shells only where all four functionals prefer that by 8 kJ/mol or more, since exact exchange favours it. Other singlet molecules are restricted and untested. r²SCAN has no exact exchange, and usually puts barriers too low. Spin–orbit coupling is left out, but for the levels of free O, OH and halogen atoms, which are from separate first-order PBE0 runs in our DFT code.", "CCSD(T)": "On restricted Hartree–Fock orbitals with a frozen core, in def2-TZVPP, plus MP2's change on going to def2-QZVPP. It isn't extrapolated to a complete basis. Transition metals' outer s and p shells, and the d shells of Ga to Br and In to I, are correlated in these valence bases with no counterpoise correction, which overbinds their saddles and complexes (by up to 26 kJ/mol, or 39%, in a few tests in MP2).", "thermal_terms": "Ideal gases at 1 bar, of rigid rotors with unscaled harmonic vibrations, each in one conformer. The entropy of modes under about 100 cm⁻¹ is damped by Grimme's formula. All the methods share these terms.", "rates": "Transition-state theory from the free reactants over each saddle, with Eckart's tunnelling. That is in series with their meeting, as hard spheres 5 Å across, and with the products' parting, by detailed balance with such a meeting (or for a single product, with its falling apart at kT/h). They're forward rates, in the limit of high pressure, with any complex in a steady state. An error of 10 kJ/mol changes one eightfold at 300 °C. The shared entropies' error can be tenfold too, and isn't in the spread."}, "known_errors": ["Against measurements on small molecules, ωB97M-V missed three of our five marks. Its reaction enthalpies are off by 7 kJ/mol on average (8%) in 27 cases with no transition metal, which passed, and by 20 (24%) in 14 with one, which missed. Its 16 rates of abstraction are off threefold on average, which passed. Its 12 other rates are off twentyfold, and their changes between like cases by 106%, which missed. The worst are its only two of transition metals: Ti(NMe2)4 with NH3 is ten million times too slow, for no known reason, and Fe(CO)4 with H2, which changes spin, 20,000 times too fast. Its 20 activation energies are off by 7 kJ/mol (42%), which missed. In that order CCSD(T), which lacks that Ti case, is off by 6%, 16%, elevenfold, eightfold and 21%. Four more cases have no calculated rate. Nearly all the rates are of silanes and germanes, and none is of Mo, W, Ru, Rh or Ir, nor of an exchange between centres, a silylation, an addition to an oxo or a transfer of O.", "In 47 random cases with a rate, most of them small, a separate search from other random starts gave one over ten times higher in 1 (2%), by 300,000 times, and over ten times lower in 2.", "DFT refines only the potential's lowest saddle for a stage, unless that fails. "], "molecules": {"Ni(CH2CHCH2)Cp": {"spin": "singlet", "reacting_bonds": ["Ni–C 1.94 Å, order 0.55; summed over that group's 3 donor atoms, 1.96"], "charges_e": ["Ni +0.10"], "dipole_D": 0.98, "symmetry_number": 1}, "PH3": {"spin": "singlet", "reacting_bonds": ["H–P 1.42 Å, order 0.98"], "dipole_D": 0.72, "symmetry_number": 3}, "Ni(PH2)Cp": {"spin": "triplet", "other_spins_over_it_kJ_mol": {"singlet, as one determinant that mixes spins (⟨S²⟩ is 0.69 in ωB97M-V), so the pure spin's gap can be twice this": {"ωB97M-V": 38.9, "PW6B95-D3(BJ)": 34.6, "PBE0-D3(BJ)": 35.9, "r²SCAN-D4": 17.5}}, "reacting_bonds": ["Ni–P 2.24 Å, order 1.03"], "charges_e": ["Ni +0.22"], "dipole_D": 3.11, "symmetry_number": 1}, "CH3CHCH2": {"spin": "singlet", "reacting_bonds": ["H–C 1.10 Å, order 0.96"], "dipole_D": 0.39, "symmetry_number": 1}}, "reaction_enthalpy_at_298_K_kJ_mol": {"ωB97M-V": 35.8, "PW6B95-D3(BJ)": 31.5, "PBE0-D3(BJ)": 27.3, "r²SCAN-D4": 67.4, "CCSD(T)": 102.4, "range": "75.1 kJ/mol, 142% of their mean size", "signs": "agree"}, "of_which_zero_point_kJ_mol": 3.2, "reaction_entropy_at_298_K_J_mol_K": 66.6, "ωB97M-V_reaction_free_energy_at_1_bar_kJ_mol": {"100 °C": 11.1, "200 °C": 4.7, "300 °C": -1.6, "400 °C": -7.9}, "paths": [{"whole_spin": "singlet", "tries": 208, "path": "The lowest found. A lower one may exist.", "stages": [{"saddle_between": "the reactants' complex and the products' complex, by descents on the potential, whose saddle is like this one", "imaginary_mode_cm-1": "1438i", "enthalpy_over_the_free_reactants_at_298_K_kJ_mol": {"ωB97M-V": 80.1, "PW6B95-D3(BJ)": 71.0, "PBE0-D3(BJ)": 48.5, "r²SCAN-D4": 43.6, "range": "36.5 kJ/mol, 60% of their mean size", "signs": "agree"}, "of_which_zero_point_kJ_mol": -0.7, "entropy_at_298_K_J_mol_K": -152.2, "parting": ["Ni–C 2.05 Å, order 0.64; summed over that group's 3 donor atoms, 0.84", "H–P 1.70 Å, order 0.49"], "forming": ["Ni–P 2.12 Å, order 0.93", "H–C 1.42 Å, order 0.46"], "charge_on_the_first_reactants_atoms_e": -0.08, "structure_Å": "Ni 0.00 0.00 0.00; C -3.21 -1.19 0.92; H -3.25 -1.21 2.02; H -4.01 -1.74 0.42; C -2.69 -0.04 0.31; H -2.97 0.16 -0.73; C -1.68 0.79 0.86; H -1.56 0.75 1.95; H -1.62 1.81 0.45; C 1.11 1.81 -0.29; H 0.94 2.74 0.26; C 2.00 0.78 0.09; H 2.63 0.75 0.97; C 1.83 -0.28 -0.88; H 2.38 -1.22 -0.88; C 0.96 0.18 -1.93; H 0.68 -0.38 -2.82; C 0.48 1.44 -1.54; H -0.25 2.05 -2.08; P -0.33 -1.99 0.64; H -0.05 -2.98 -0.34; H -2.01 -1.95 0.88; H 0.54 -2.51 1.64"}], "lowest_complexes_found": [{"what": "the products' complex", "enthalpy_over_the_free_reactants_at_298_K_kJ_mol": {"ωB97M-V": -46.7, "PW6B95-D3(BJ)": -45.9, "PBE0-D3(BJ)": -57.5, "r²SCAN-D4": -63.6, "range": "17.7 kJ/mol, 33% of their mean size", "signs": "agree"}, "entropy_at_298_K_J_mol_K": -145.9, "parting": ["Ni–C 2.00 Å, order 0.63; summed over that group's 3 donor atoms, 1.27", "H–P 4.97 Å, order 0.00"], "forming": ["Ni–P 2.20 Å, order 0.96", "H–C 1.10 Å, order 0.96"], "charge_on_the_first_reactants_atoms_e": 0.09}]}, {"whole_spin": "triplet", "tries": 216, "path": "The lowest found. A lower one may exist.", "stages": [{"saddle_between": "the reactants' complex and the products' complex, by descents on the potential, whose saddle is like this one", "imaginary_mode_cm-1": "1356i", "enthalpy_over_the_free_reactants_at_298_K_kJ_mol": {"ωB97M-V": 120.9, "PW6B95-D3(BJ)": 109.9, "PBE0-D3(BJ)": 85.2, "r²SCAN-D4": 111.9, "range": "35.7 kJ/mol, 33% of their mean size", "signs": "agree"}, "of_which_zero_point_kJ_mol": -6.7, "entropy_at_298_K_J_mol_K": -123.9, "parting": ["Ni–C 2.16 Å, order 0.57; summed over that group's 3 donor atoms, 0.71", "H–P 1.69 Å, order 0.51"], "forming": ["Ni–P 2.29 Å, order 0.77", "H–C 1.46 Å, order 0.44"], "charge_on_the_first_reactants_atoms_e": -0.03, "spin_on_them": 1.81, "structure_Å": "Ni 0.00 0.00 0.00; C -3.48 -0.92 0.47; H -3.49 -1.43 1.44; H -4.37 -1.09 -0.15; C -2.82 0.31 0.38; H -3.09 0.97 -0.46; C -1.70 0.71 1.13; H -1.54 0.20 2.10; H -1.44 1.77 1.13; C 1.78 -0.03 -1.35; H 2.18 -0.96 -1.76; C 0.76 0.76 -1.94; H 0.27 0.57 -2.90; C 0.52 1.87 -1.09; H -0.21 2.67 -1.25; C 1.35 1.74 0.05; H 1.40 2.42 0.91; C 2.13 0.55 -0.11; H 2.87 0.17 0.59; P -0.76 -2.14 -0.24; H -0.55 -2.81 -1.47; H -2.39 -1.74 -0.04; H -0.37 -3.16 0.65"}]}], "rates": {"whole_spin": "singlet", "°C": [100, 200, 300, 400], "log10_rate_constant_cm3_per_molecule_and_s": {"ωB97M-V": [-24.9, -22.7, -21.1, -19.9], "PW6B95-D3(BJ)": [-23.7, -21.7, -20.3, -19.2], "PBE0-D3(BJ)": [-20.6, -19.2, -18.2, -17.5], "r²SCAN-D4": [-20.5, -19.0, -18.0, -17.3], "range": [4.4, 3.7, 3.1, 2.6]}, "ωB97M-V_log10_chance_per_collision": [-15.6, -13.3, -11.8, -10.7], "ωB97M-V_limited_at_300_°C_by": "a saddle", "ωB97M-V_tunnelling_factor_at_the_highest_saddle": [4.6, 2.4, 1.8, 1.5]}, "doubts": ["Some of these results are doubtful; see the notes after them."], "notes_on_the_results": {"doubts": ["CCSD(T) is unsure for Ni(CH2CHCH2)Cp, whose T1 diagnostic is 0.048.", "CCSD(T) is unsure for Ni(PH2)Cp, whose T1 diagnostic is 0.055.", "The rate is the singlet path's, which the products in their lowest spins can reach only by a change of spin. That crossing wasn't calculated, and can make it far slower, unless they can first form in that spin at little cost."]}, "run_times": ["search over shapes, conformers and spins, with the learned potential OrbMol-v2, 4 runs (4 to 19 atoms): 14 to 191 s each on 4 vCPUs (AMD EPYC, Intel Xeon).", "ωB97X-D3(BJ) relaxations and vibrations, and single points in four functionals, in PySCF, 2 runs (14 to 19 atoms): 1,217 to 3,511 s each on 8 vCPUs (AMD EPYC, Intel Xeon).", "ωB97X-D3(BJ) relaxations and vibrations, and single points in four functionals, in PySCF, 2 runs (4 to 9 atoms): 21 to 117 s each on 4 vCPUs (AMD EPYC).", "search for a reaction's path, with the learned potential OrbMol-v2, 4 runs (23 atoms): 888 to 1,503 s each on 16 vCPUs (AMD EPYC, Intel Xeon).", "ωB97X-D3(BJ) saddle search and vibrations, and single points in four functionals, in PySCF, 2 runs (23 atoms): 4,249 to 6,838 s each on 8 vCPUs (AMD EPYC).", "ωB97X-D3(BJ) relaxation of a complex, its vibrations, and single points in four functionals, in PySCF (23 atoms): 2,422 s on 8 vCPUs (AMD EPYC).", "CCSD(T) in a triple-zeta basis, and MP2 in that and a quadruple-zeta one, in PySCF, 2 runs (14 to 19 atoms): 6,221 to 13,744 s each on 32 vCPUs (AMD EPYC).", "CCSD(T) in a triple-zeta basis, and MP2 in that and a quadruple-zeta one, in PySCF, 2 runs (4 to 9 atoms): 7 to 78 s each on 4 vCPUs (AMD EPYC, Intel Xeon)."]}